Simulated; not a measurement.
{"formula": "Eu2FeN3", "space_group": "P-1", "property": "band gap", "method": {"name": "HSE06, without phonons or spin–orbit coupling", "program": "dft", "known_error": "In our tests HSE06 and r²SCAN disagreed on which magnets are half-metals, as on Co₂MnSi and Co₂FeSi, and we have no test of one spin's gap against measurement."}, "notes": ["HSE06 exaggerates a metal's splitting of the spins, and can make a half-metal of one that really has no such gap, or no moments.", "The calculation keeps the crystal's symmetry, so it could miss a gap that needs orbitals or charges to order, or atoms to pair.", "The remaining notes are on the crystal's structure and ground state.", "r²SCAN can make the volume of a compound of divalent Eu 5% too small.", "r²SCAN can give a metal moments that are too large, or that the real one lacks, and can choose the wrong order."], "caution": "The crystal's structure or ground state is in some doubt; see the notes after the results.", "values": {"band_gap_eV": 0.0, "gap_of_one_spin_eV": 1.88}, "structure": {"cell": {"a": 5.417, "b": 5.891, "c": 6.364, "alpha": 73.33, "beta": 69.36, "gamma": 63.99}, "sites": [["Eu", "2i", 0.0814, 0.186, 0.1596], ["Eu", "2i", 0.3481, 0.5478, 0.2988], ["Fe", "2i", 0.3536, 0.0666, 0.68], ["N", "2i", 0.1313, 0.388, 0.7395], ["N", "2i", 0.3014, 0.9052, 0.491], ["N", "2i", 0.3802, 0.8245, 0.9245]], "relaxed_in": "r²SCAN", "starting_structure": "a guess, made by putting other elements into another crystal's structure, and relaxing or resizing it with learned potentials"}, "ground_state": {"method": "r²SCAN", "program": "dft", "energy_above_hull_meV_per_atom": 0, "band_gap_eV": 0.0, "magnetic_order": "ferromagnetic"}, "notes_on_the_results": {"notes": ["It is a half-metal in HSE06: the minority spin has a gap of 1.88 eV, with the Fermi level about 1.0 eV above the gap's lower edge.", "In r²SCAN it is a half-metal too.", "The remaining notes are on the crystal's structure and ground state.", "r²SCAN puts europium's filled 4f states too high, which often closes a gap, and then makes its magnetic order unreliable. In that functional the crystal's electrons nearly fill whole bands, so the real one may well be a semiconductor."]}, "run_times": {"this_property": ["HSE06 single point with band energies, 2 runs (12 atoms, 100 k-points, bands at 16 k-points, spin-polarised): 49 to 51 min each on 16 vCPUs (Intel Xeon).", "PBEsol+U single point (12 atoms, 18 k-points, spin-polarised): 27 s on 4 vCPUs (Intel Xeon).", "PBEsol+U search for the lowest filling of the orbitals (12 atoms, 18 k-points, spin-polarised, light settings): 42 s on 4 vCPUs (Intel Xeon).", "PBEsol+U single point (12 atoms, 18 k-points, spin-polarised): 9 s on 4 vCPUs (Intel Xeon).", "Together these used 27 vCPU-hours."]}}